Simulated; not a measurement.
{"material": "C2/c Ta₆S(100) on Fm-3m HfO₂(110)", "family": "metals on semiconductors and insulators", "design": {"substrate": "HfO2 Fm-3m", "film": "Ta6S", "fit": 1}, "method": "One abrupt interface between two stoichiometric slabs in vacuum, at 0 K, with the film strained to the substrate. Indices are on the axes of each space group's standard setting. Each crystal was relaxed beforehand in r²SCAN+rVV10 in VASP. The learned potential PET-MAD ranked its faces and endings, and with D3 chose the arrangement, and but for magnetic metals and some other magnets set the film's thinning and inner displacements and each slab's far face, which DFT holds as they are. r²SCAN+rVV10 in our DFT code (PAW, 480 eV, dipole correction) relaxed up to 6 Å on each side of the interface, and the same atoms of each slab alone, for up to three pairs of endings. The values are those of the pair with the highest work of separation less the cost of its two cuts, which is the potential's less what the bare slabs gain in DFT. Band edges are those of the unstrained bulk crystals in HSE06, plus any spin–orbit shift from r²SCAN in VASP, lined up by the atoms' potentials in each slab's middle, and followed to the interface along any field there.", "check_against_measurements": {"summary": "The barriers were compared with published measurements on 249 pairs, whatever face was measured and with a pair's two barriers related by its measured gap, and were 0.45 eV off for electrons and 0.53 for holes (root mean square), with the largest misses on wide gaps. Their differences between two substrates under one metal beat predicting none, though for electrons only narrowly without the gaps of over 5 eV, but those between two metals on one substrate didn't: they were 0.44 eV off against 0.38, though 70% of those measured at 0.2 eV or more had the right sign. The works were compared with those of 62 pairs, mostly from liquid drops on ceramics or glass and then raised by 28% (the median by which the solid metals' calculated surface energies exceed their liquids' measured surface tensions), and were 0.76 J/m² too high on average, most of all on nitrides, SiC and diamond, and their differences were worse than predicting none (1.04 against 0.54 J/m²). The dipole is unchecked. Where two metals' barriers were calculated to differ by 0.65 eV or more, the measured difference was typically a third of that, so a ranking of metals is the calculation's, and may not hold in real contacts. The 25 electron barriers that were calculated at 0.6 eV or less, with 1.5 eV or more for holes, were 0.5 eV too low on average. About a fifth of the library was added after this comparison: most of its magnets, ordered alloys and semimetals, every crystal of over 24 atoms, and those with Pr, Nd or a noble gas. Eleven electron barriers with those metals, seven of them Cr's, were then 0.77 eV off, or 0.43 without Cr on BN, which was 2.2 eV too low. Three more were stopped unfinished.", "properties": {"electron barrier": {"bar": "missed, with an error in a change of substrate of 0.63 eV, against a bar of 0.40 and 1.31 for predicting no change", "least_change_taken_as_resolved": "0.65 eV"}, "hole barrier": {"bar": "missed, with an error in a change of substrate of 0.80 eV, against a bar of 0.40 and 1.71 for predicting no change", "least_change_taken_as_resolved": "0.8 eV"}}, "failed": {"a barrier's change between two metals on one substrate": "an error of 0.44 eV, against a bar of 0.40 and 0.38 for predicting no change", "work of separation": "an error in a change of 1.04 J/m², against a bar of 0.45 and 0.54 for predicting no change"}}, "known_limit": "Against measurements of liquid metals on crystals with a gap, this method's works of separation did worse than predicting no change. They are those of ideal, clean faces, and can be many times the measured ones, above all on diamond, SiC and nitrides. Our DFT code often warns that a k-mesh, which is shifted off Γ, lacks the crystal's symmetry. For 107 bulk crystals with that warning, the HSE06 gaps were within 0.1 eV of VASP's. Its effect on the slabs is untested.", "warnings": ["Only those faces of Ta₆S that have small cells were tried, so it may have one of lower energy.", "Nothing tests how far the two crystals would react in time, or whether this interface could be grown. Other faces, endings or oxygen contents can give very different values."], "substrate": {"formula": "HfO2", "space_group": "Fm-3m", "lattice_lengths_A": [5.038, 5.038, 5.038], "face": "(110)", "cells_in_the_ending": 1, "outer_planes_before_relaxing": "HfO₂, HfO₂ at 1.8 Å", "on_the_relaxed_bare_face": "each element's outermost atom lies at a depth of 0.0 Å for O and 0.3 Å for Hf", "hse06_gap_eV": 5.43, "r2scan_rvv10_gap_without_spin_orbit_coupling_eV": 4.29, "spin_orbit_coupling_included": true, "bare_ionisation_energy_eV": 6.61, "bare_electron_affinity_eV": 1.18}, "film": {"formula": "Ta6S", "space_group": "C2/c", "lattice_lengths_A": [14.161, 5.256, 14.791], "face": "(100)", "cells_in_the_ending": 1, "outer_planes_before_relaxing": "Ta₂, Ta₂ at 0.3 Å, Ta₂S₂ at 0.9 Å, Ta₂ at 1.6 Å", "on_the_relaxed_bare_face": "each element's outermost atom lies at a depth of 0.0 Å for Ta and 0.3 Å for S", "note": "The lattice lengths are the unstrained crystal's, and the bare levels the strained film's.", "bare_work_function_eV": 3.89}, "fit": "1 cell of Ta₆S(100) on 4 of HfO₂(110), with [010] along [001], in 71.8 Å² and 188 atoms; the film is strained by −3.7% and −4.2% in the plane and +3.5% along its normal", "values": {"electron_barrier_eV": 0.62, "hole_barrier_eV": 4.81, "work_of_separation_J_per_m2": 2.15, "shortest_distance_across_A": 2.02, "interface_dipole_eV": 2.09}, "standard_errors": {}, "definitions": {"electron_barrier_eV": "The substrate's conduction edge less the Fermi level.", "hole_barrier_eV": "The Fermi level less the substrate's valence edge.", "work_of_separation_J_per_m2": "The energy to part the interface into two relaxed slabs, with the film still strained.", "shortest_distance_across_A": "The shortest distance between an atom of the substrate and one of the film.", "interface_dipole_eV": "How far joining raises the film's levels against the substrate's, from where a common vacuum level puts them."}, "search": ["the learned potential PET-MAD, with D3's dispersion, relaxed 32 placings, and has a work of separation of 2.61 J/m² for this one", "HfO₂ ends, before relaxing and in one cell of its face, in HfO₂, HfO₂ at 1.8 Å", "Ta₆S ends, before relaxing and in one cell of its face, in Ta₂, Ta₂ at 0.3 Å, Ta₂S₂ at 0.9 Å, Ta₂ at 1.6 Å"], "other_endings": [], "bonding": "shortest distance across 2.02 Å (Ta–O, the film's atom first); contacts within 1.17 times their covalent radii and 0.7 Å of both atoms' shortest: Ta–O 8.4 per nm² at 2.02–2.25 Å, S–Hf 2.8 per nm² at 2.72 Å", "structure": {"cell_A": [[0.0, 5.038, 0.0], [-14.249, 0.0, 0.0], [0.0, 0.0, 44.8]], "symbols": "Hf O O Hf O O Hf O O Hf O O Hf O O Hf O O Hf O O Hf O O Hf O O Hf O O Hf O O Hf O O Hf O O Hf O O Hf O O Hf O O Hf O O Hf O O Hf O O Hf O O Hf O O Hf O O Hf O O Hf O O Hf O O Hf O O Hf O O Hf O O Hf O O Hf O O Hf O O Hf O O Hf O O Hf O O Hf O O Hf O O Hf O O Hf O O Hf O O Hf O O Hf O O Hf O O Hf O O Hf O O Ta Ta Ta Ta Ta Ta S S Ta Ta Ta Ta Ta Ta Ta Ta Ta Ta Ta Ta S S Ta Ta Ta Ta Ta Ta Ta Ta Ta Ta Ta Ta S S Ta Ta Ta Ta Ta Ta Ta Ta Ta Ta Ta Ta S S Ta Ta Ta Ta Ta Ta", "substrate_atoms": 132, "positions_from_the_learned_potential_A": [[-7.12, 5.03, 6.9], [-8.91, 1.21, 6.64], [-8.91, 3.82, 6.64], [-8.9, 2.52, 8.29], [-7.12, 3.76, 8.46], [-10.69, 1.26, 8.46], [-10.69, 0.0, 10.32], [-8.91, 1.26, 10.24], [-8.91, 3.78, 10.24], [-8.91, 2.52, 12.03], [-10.69, 3.78, 12.03], [-7.12, 1.26, 12.03], [-10.69, 0.0, 13.81], [-8.91, 1.26, 13.81], [-8.91, 3.78, 13.81], [-8.91, 2.52, 15.59], [-10.69, 3.78, 15.59], [-10.69, 1.26, 15.59], [-10.69, 0.0, 17.37], [-8.91, 1.26, 17.37], [-8.91, 3.78, 17.37], [-8.91, 2.52, 19.16], [-10.69, 3.78, 19.16], [-10.69, 1.26, 19.16], [-10.79, 0.06, 20.9], [-9.0, 1.09, 21.01], [-8.54, 3.52, 21.13], [-8.86, 2.41, 22.86], [-10.56, 3.84, 22.54], [-10.77, 1.34, 22.87], [-10.63, 4.97, 24.41], [-8.68, 0.75, 24.71], [-9.61, 3.17, 24.74], [-3.56, 5.03, 6.9], [-5.34, 1.21, 6.64], [-5.34, 3.82, 6.64], [-5.34, 2.52, 8.29], [-3.56, 3.76, 8.46], [-7.12, 1.26, 8.46], [-7.13, 0.0, 10.32], [-5.34, 1.26, 10.24], [-5.34, 3.78, 10.24], [-5.34, 2.52, 12.03], [-7.12, 3.78, 12.03], [-3.56, 1.26, 12.03], [-7.12, 0.0, 13.81], [-5.34, 1.26, 13.81], [-5.34, 3.78, 13.81], [-5.34, 2.52, 15.59], [-7.12, 3.78, 15.59], [-7.12, 1.26, 15.59], [-7.12, 0.0, 17.37], [-5.34, 1.26, 17.37], [-5.34, 3.78, 17.37], [-5.34, 2.52, 19.16], [-7.12, 3.78, 19.16], [-7.12, 1.26, 19.16], [-7.18, 0.03, 20.83], [-5.37, 1.3, 20.92], [-5.41, 3.82, 21.05], [-5.33, 2.37, 22.68], [-7.02, 3.44, 23.41], [-7.12, 1.02, 22.71], [-6.75, 5.03, 24.62], [-5.23, 1.31, 24.4], [-5.03, 4.02, 25.31], [-14.25, 5.03, 6.9], [-1.78, 1.21, 6.64], [-1.78, 3.82, 6.64], [-1.78, 2.52, 8.29], [-14.25, 3.76, 8.46], [-3.56, 1.26, 8.46], [-3.56, 0.0, 10.32], [-1.78, 1.26, 10.24], [-1.78, 3.78, 10.24], [-1.78, 2.52, 12.03], [-3.56, 3.78, 12.03], [-0.0, 1.26, 12.03], [-3.56, 0.0, 13.81], [-1.78, 1.26, 13.81], [-1.78, 3.78, 13.81], [-1.78, 2.52, 15.59], [-3.56, 3.78, 15.59], [-3.56, 1.26, 15.59], [-3.56, 0.0, 17.37], [-1.78, 1.26, 17.37], [-1.78, 3.78, 17.37], [-1.78, 2.52, 19.16], [-3.56, 3.78, 19.16], [-3.56, 1.26, 19.16], [-3.66, 4.98, 20.9], [-1.42, 1.51, 21.12], [-1.87, 3.94, 21.0], [-1.74, 2.63, 22.86], [-3.64, 3.7, 22.87], [-3.43, 1.2, 22.54], [-3.51, 0.07, 24.4], [-2.48, 1.87, 24.73], [-1.55, 4.3, 24.71], [-10.69, 5.03, 6.9], [-12.47, 1.21, 6.64], [-12.47, 3.82, 6.64], [-12.47, 2.52, 8.29], [-10.69, 3.76, 8.46], [-14.25, 1.26, 8.46], [-0.0, 0.0, 10.32], [-12.47, 1.26, 10.24], [-12.47, 3.78, 10.24], [-12.47, 2.52, 12.03], [0.0, 3.78, 12.03], [-10.69, 1.26, 12.03], [0.0, 0.0, 13.81], [-12.47, 1.26, 13.81], [-12.47, 3.78, 13.81], [-12.47, 2.52, 15.59], [0.0, 3.78, 15.59], [0.0, 1.26, 15.59], [0.0, 0.0, 17.37], [-12.47, 1.26, 17.37], [-12.47, 3.78, 17.37], [-12.47, 2.52, 19.16], [0.0, 3.78, 19.16], [0.0, 1.26, 19.16], [-0.05, 5.01, 20.83], [-12.53, 1.22, 21.05], [-12.5, 3.74, 20.92], [-12.45, 2.67, 22.68], [-14.25, 4.02, 22.71], [-14.14, 1.6, 23.4], [-13.88, 0.01, 24.61], [-12.15, 1.02, 25.31], [-12.35, 3.72, 24.4], [-6.0, 3.19, 38.16], [-13.12, 1.85, 38.16], [-0.13, 4.31, 38.01], [-7.26, 0.73, 38.0], [-11.67, 4.32, 37.41], [-4.55, 0.73, 37.42], [-2.53, 4.5, 37.86], [-9.65, 0.55, 37.86], [-8.65, 3.28, 36.98], [-1.52, 1.77, 36.99], [-4.0, 3.16, 36.14], [-11.13, 1.89, 36.14], [-6.37, 4.5, 35.62], [-13.5, 0.55, 35.62], [-13.56, 3.06, 35.6], [-6.44, 1.98, 35.6], [-1.67, 4.39, 35.32], [-8.8, 0.66, 35.31], [-11.18, 4.33, 34.43], [-4.06, 0.72, 34.43], [-3.2, 3.07, 33.87], [-10.32, 1.98, 33.86], [-8.32, 3.33, 33.82], [-1.21, 1.72, 33.83], [-5.45, 3.31, 33.22], [-12.58, 1.74, 33.22], [-13.87, 4.32, 32.93], [-6.73, 0.74, 32.93], [-9.36, 0.73, 32.0], [-2.25, 4.31, 32.0], [-3.52, 1.74, 31.69], [-10.65, 3.3, 31.69], [-0.66, 1.7, 31.12], [-7.78, 3.35, 31.12], [-5.78, 2.0, 31.05], [-12.91, 3.05, 31.06], [-12.05, 0.69, 30.48], [-4.92, 4.36, 30.48], [-7.31, 0.69, 29.66], [-0.19, 4.36, 29.66], [-9.64, 1.97, 29.32], [-2.52, 3.08, 29.31], [-2.61, 0.55, 29.29], [-9.73, 4.49, 29.29], [-4.92, 1.94, 28.79], [-12.05, 3.11, 28.79], [-0.26, 1.74, 28.0], [-7.38, 3.32, 28.01], [-6.44, 0.79, 27.26], [-13.56, 4.23, 27.26], [-11.55, 0.7, 27.27], [-4.42, 4.34, 27.27], [-8.79, 0.68, 26.85], [-1.67, 4.37, 26.85], [-2.78, 1.86, 26.68], [-9.9, 3.19, 26.69]], "relaxed_positions_A": [[-7.12, 5.03, 6.9], [-8.91, 1.21, 6.64], [-8.91, 3.82, 6.64], [-8.9, 2.52, 8.29], [-7.12, 3.76, 8.46], [-10.69, 1.26, 8.46], [-10.69, 0.0, 10.32], [-8.91, 1.26, 10.24], [-8.91, 3.78, 10.24], [-8.91, 2.52, 12.03], [-10.69, 3.78, 12.03], [-7.12, 1.26, 12.03], [-10.69, 0.0, 13.81], [-8.91, 1.26, 13.81], [-8.91, 3.78, 13.81], [-8.91, 2.52, 15.59], [-10.69, 3.78, 15.59], [-10.69, 1.26, 15.59], [-10.69, 0.0, 17.37], [-8.91, 1.26, 17.37], [-8.91, 3.78, 17.37], [-8.91, 2.52, 19.16], [-10.69, 3.78, 19.16], [-10.69, 1.26, 19.16], [-10.82, 0.09, 20.98], [-9.0, 1.03, 20.94], [-8.5, 3.43, 21.1], [-8.86, 2.37, 22.94], [-10.53, 3.81, 22.5], [-10.81, 1.31, 22.83], [-10.62, 4.98, 24.44], [-8.68, 0.73, 24.61], [-9.64, 3.14, 24.69], [-3.56, 5.03, 6.9], [-5.34, 1.21, 6.64], [-5.34, 3.82, 6.64], [-5.34, 2.52, 8.29], [-3.56, 3.76, 8.46], [-7.12, 1.26, 8.46], [-7.13, 0.0, 10.32], [-5.34, 1.26, 10.24], [-5.34, 3.78, 10.24], [-5.34, 2.52, 12.03], [-7.12, 3.78, 12.03], [-3.56, 1.26, 12.03], [-7.12, 0.0, 13.81], [-5.34, 1.26, 13.81], [-5.34, 3.78, 13.81], [-5.34, 2.52, 15.59], [-7.12, 3.78, 15.59], [-7.12, 1.26, 15.59], [-7.12, 0.0, 17.37], [-5.34, 1.26, 17.37], [-5.34, 3.78, 17.37], [-5.34, 2.52, 19.16], [-7.12, 3.78, 19.16], [-7.12, 1.26, 19.16], [-7.21, 0.0, 20.88], [-5.37, 1.26, 20.9], [-5.42, 3.77, 20.99], [-5.33, 2.34, 22.68], [-7.01, 3.45, 23.37], [-7.11, 1.03, 22.68], [-6.73, 4.99, 24.67], [-5.23, 1.28, 24.35], [-5.01, 3.99, 25.31], [-14.25, 5.03, 6.9], [-1.78, 1.21, 6.64], [-1.78, 3.82, 6.64], [-1.78, 2.52, 8.29], [-14.25, 3.76, 8.46], [-3.56, 1.26, 8.46], [-3.56, 0.0, 10.32], [-1.78, 1.26, 10.24], [-1.78, 3.78, 10.24], [-1.78, 2.52, 12.03], [-3.56, 3.78, 12.03], [0.0, 1.26, 12.03], [-3.56, 0.0, 13.81], [-1.78, 1.26, 13.81], [-1.78, 3.78, 13.81], [-1.78, 2.52, 15.59], [-3.56, 3.78, 15.59], [-3.56, 1.26, 15.59], [-3.56, 0.0, 17.37], [-1.78, 1.26, 17.37], [-1.78, 3.78, 17.37], [-1.78, 2.52, 19.16], [-3.56, 3.78, 19.16], [-3.56, 1.26, 19.16], [-3.7, 4.95, 20.97], [-1.37, 1.61, 21.1], [-1.88, 4.01, 20.94], [-1.73, 2.66, 22.94], [-3.68, 3.73, 22.83], [-3.41, 1.23, 22.5], [-3.5, 0.06, 24.44], [-2.52, 1.9, 24.69], [-1.55, 4.3, 24.61], [-10.69, 5.03, 6.9], [-12.47, 1.21, 6.64], [-12.47, 3.82, 6.64], [-12.47, 2.52, 8.29], [-10.69, 3.76, 8.46], [-14.25, 1.26, 8.46], [-0.0, 0.0, 10.32], [-12.47, 1.26, 10.24], [-12.47, 3.78, 10.24], [-12.47, 2.52, 12.03], [0.0, 3.78, 12.03], [-10.69, 1.26, 12.03], [0.0, 0.0, 13.81], [-12.47, 1.26, 13.81], [-12.47, 3.78, 13.81], [-12.47, 2.52, 15.59], [0.0, 3.78, 15.59], [0.0, 1.26, 15.59], [0.0, 0.0, 17.37], [-12.47, 1.26, 17.37], [-12.47, 3.78, 17.37], [-12.47, 2.52, 19.16], [0.0, 3.78, 19.16], [0.0, 1.26, 19.16], [-0.08, 5.04, 20.88], [-12.54, 1.27, 20.99], [-12.5, 3.78, 20.9], [-12.46, 2.7, 22.68], [-14.24, 4.01, 22.68], [-14.14, 1.59, 23.37], [-13.85, 0.05, 24.67], [-12.14, 1.05, 25.32], [-12.36, 3.76, 24.35], [-5.91, 3.19, 38.2], [-13.03, 1.85, 38.2], [-0.05, 4.31, 38.05], [-7.17, 0.73, 38.05], [-11.59, 4.32, 37.46], [-4.46, 0.73, 37.46], [-2.44, 4.49, 37.9], [-9.57, 0.55, 37.9], [-8.56, 3.28, 37.02], [-1.43, 1.77, 37.03], [-3.92, 3.16, 36.19], [-11.04, 1.88, 36.18], [-6.29, 4.5, 35.66], [-13.41, 0.54, 35.66], [-13.48, 3.06, 35.64], [-6.36, 1.98, 35.64], [-1.59, 4.38, 35.37], [-8.71, 0.66, 35.36], [-11.1, 4.33, 34.47], [-3.97, 0.72, 34.47], [-3.11, 3.07, 33.91], [-10.23, 1.98, 33.91], [-8.24, 3.33, 33.86], [-1.12, 1.71, 33.87], [-5.36, 3.31, 33.26], [-12.49, 1.74, 33.27], [-13.79, 4.31, 32.97], [-6.65, 0.74, 32.97], [-9.28, 0.73, 32.04], [-2.17, 4.31, 32.04], [-3.45, 1.75, 31.72], [-10.57, 3.28, 31.72], [-0.58, 1.71, 31.11], [-7.7, 3.33, 31.1], [-5.72, 1.97, 31.09], [-12.85, 3.07, 31.1], [-11.94, 0.62, 30.55], [-4.82, 4.42, 30.54], [-7.23, 0.63, 29.57], [-0.1, 4.41, 29.57], [-9.62, 1.9, 29.34], [-2.49, 3.14, 29.34], [-2.57, 0.61, 29.29], [-9.7, 4.42, 29.29], [-4.91, 2.06, 28.84], [-12.04, 2.98, 28.85], [-0.34, 1.82, 27.96], [-7.47, 3.22, 27.95], [-6.37, 1.07, 27.12], [-13.49, 3.95, 27.12], [-11.56, 0.55, 27.33], [-4.44, 4.48, 27.33], [-8.73, 0.6, 26.85], [-1.6, 4.44, 26.85], [-2.89, 1.95, 26.68], [-10.02, 3.09, 26.68]], "largest_force_eV_per_A": 0.07}, "run_times": ["structure search with the learned potential PET-MAD and D3 (188 atoms): 612 s on 16 vCPUs (AMD EPYC).", "r²SCAN+rVV10 potentials and edges of a bulk crystal in our DFT code (3 atoms): 7 s on 16 vCPUs (Intel Xeon).", "HSE06 band edges of a bulk crystal in our DFT code (3 atoms): 8 s on 16 vCPUs (Intel Xeon).", "r²SCAN+rVV10 relaxation of a slab in our DFT code, 3 runs (56 to 188 atoms): 162 to 2,622 s each on 16 vCPUs (Intel Xeon).", "r²SCAN+rVV10 single point of a slab in our DFT code, 3 runs (56 to 188 atoms): 58 to 572 s each on 16 vCPUs (Intel Xeon)."]}